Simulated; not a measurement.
{"formula": "ZrNi2Pt", "space_group": "Cmcm", "property": "Bader charges", "method": {"name": "r²SCAN, with Bader's analysis of the density", "program": "our DFT code", "known_error": "In our tests on over 100 crystals, our DFT code's and VASP's mean charges of an element differed by 0.01 e in the median, and by about 0.3 e at most, in perchlorates, where our DFT code's match a calculation with all the electrons."}, "notes": ["A Bader charge is not an oxidation state: in a salt it's usually smaller, and in an alloy it also counts how the atoms share the space.", "Our own script averages the atoms' charges, and gives any maximum of the density on a bond between two like atoms of a non-metal or metalloid to those atoms.", "Electrons between the atoms, as in an electride, count as an atom's unless the density has a maximum there.", "The values leave out spin–orbit coupling."], "values": {"mean_charges_e": {"Zr": 1.75, "Ni": -0.28, "Pt": -1.19}, "mean_basin_volumes_Å3": {"Zr": 12.0, "Ni": 12.4, "Pt": 19.4}}, "structure": {"cell": {"a": 5.49, "b": 9.282, "c": 4.412}, "sites": [["Zr", "4c", 0, 0.1607, 0.25], ["Ni", "8g", 0.2388, 0.4212, 0.25], ["Pt", "4c", 0, 0.6594, 0.25]], "relaxed_in": "r²SCAN", "starting_structure": "a guess, made by putting other elements into another crystal's structure, and relaxing or resizing it with learned potentials"}, "ground_state": {"method": "r²SCAN", "program": "our DFT code", "energy_above_hull_meV_per_atom": 0, "magnetic_order": "none"}, "run_times": {"this_property": ["Our DFT code, r²SCAN single point with Bader charges (8 atoms, 768 k-points): 34 s on 4 vCPUs (AMD EPYC)."]}}